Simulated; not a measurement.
{"series": "Adsorption of compounds of Al on bare rutile TiO₂(110), beyond DFT", "what_changes": "the ligands", "about": "These values are gathered from the members' own records, and the series may have further members that aren't given here. A pair of members is compared in the methods that have both. The methods disagree on it if two put it in opposite orders, each by more than any stated margin, and it's otherwise too close to tell if one is within that margin. Signs are counted likewise. A percentage is null where the mean size is within the margin. Agreement between methods doesn't show that they're right.", "quantities": [{"quantity": "adsorption energy, in eV", "methods_and_checks": ["Plane-wave PAW DFT, with one adsorbate in a periodic slab's cell. A learned potential proposed the poses, r²SCAN+rVV10 relaxed the best, and the other functionals took its lowest structure, which they relaxed again on metals and left as it was elsewhere, so another form may be lower in them. Each value is for the lowest structure found in which the adsorbate stays whole, counted from the clean slab and the free adsorbate, and is negative for binding. A member that reacted in every start, or in effect in its lowest structure, is missing. Reactions weren't searched for and no barrier was calculated, so a member with no remark on a lower product may be only metastable too. Members can also differ in their cell, as each one's coverage shows, and unlike surfaces in their slab's thickness and in how fully they're ended. The methods beyond DFT are single points on r²SCAN+rVV10's structures. The RPA takes the whole slab and PBEsol's orbitals, and rSE adds renormalised single excitations. A CCSD(T)-corrected value is RPA+rSE's on the slab, or failing that r²SCAN+rVV10's, plus CCSD(T)'s difference from it on a capped cluster."], "members": [{"member": "AlCl3", "note": "0.9 per nm²; Cl bonded to the surface's Ti at 2.42 Å; counted from the monomer, though its vapour can be largely dimers; in r²SCAN+rVV10 its class is unchecked against measurements; in RPA+rSE its class is unchecked against measurements", "RPA+rSE": -3.08, "RPA": -2.21, "r²SCAN+rVV10": -2.61, "rev-vdW-DF2": -2.24, "RPBE-D3": -2.0, "HSE06-D3": -2.83, "ωB97M-V": -2.62}, {"member": "AlMe2Cl", "note": "0.9 per nm²; Cl bonded to the surface's Ti at 2.46 Å; counted from the monomer, though its vapour can be largely dimers; in r²SCAN+rVV10 its class is unchecked against measurements; in RPA+rSE its class is unchecked against measurements", "RPA+rSE": -2.31, "RPA": -1.84, "r²SCAN+rVV10": -2.1, "rev-vdW-DF2": -1.81, "RPBE-D3": -1.73, "HSE06-D3": -2.27, "ωB97M-V": -2.12}, {"member": "AlMe3", "note": "0.9 per nm²; C bonded to the surface's Ti at 2.17 Å, with 1 Al–C bond much stretched; counted from the monomer, though its vapour can be largely dimers; the search also met a lower product of a reaction, at -3.46 eV in r²SCAN+rVV10; in r²SCAN+rVV10 its class is unchecked against measurements; its own record has a doubt; in RPA+rSE its class is unchecked against measurements", "RPA+rSE": -1.57, "RPA": -1.33, "r²SCAN+rVV10": -1.56, "rev-vdW-DF2": -1.26, "RPBE-D3": -1.27, "HSE06-D3": -1.73, "ωB97M-V": -1.67}], "agreement": {"margin": 0.05, "all methods": {"on_each_member's_sign": {"agree": 3, "disagree": 0}, "on_each_pair's_order": {"agree": 3, "disagree": 0}}, "RPA against RPA+rSE": {"on_each_member's_sign": {"agree": 3, "disagree": 0}, "on_each_pair's_order": {"agree": 3, "disagree": 0}, "mean_difference": 0.527, "mean_absolute_difference_as_percent_of_the_mean_size": 22.7, "mean_absolute_difference_in_changes_between_members_as_percent_of_their_mean_size": 41.7}, "r²SCAN+rVV10 against RPA+rSE": {"on_each_member's_sign": {"agree": 3, "disagree": 0}, "on_each_pair's_order": {"agree": 3, "disagree": 0}, "mean_difference": 0.23, "mean_absolute_difference_as_percent_of_the_mean_size": 9.9, "mean_absolute_difference_in_changes_between_members_as_percent_of_their_mean_size": 30.5}, "rev-vdW-DF2 against RPA+rSE": {"on_each_member's_sign": {"agree": 3, "disagree": 0}, "on_each_pair's_order": {"agree": 3, "disagree": 0}, "mean_difference": 0.55, "mean_absolute_difference_as_percent_of_the_mean_size": 23.7, "mean_absolute_difference_in_changes_between_members_as_percent_of_their_mean_size": 35.1}, "RPBE-D3 against RPA+rSE": {"on_each_member's_sign": {"agree": 3, "disagree": 0}, "on_each_pair's_order": {"agree": 3, "disagree": 0}, "mean_difference": 0.653, "mean_absolute_difference_as_percent_of_the_mean_size": 28.2, "mean_absolute_difference_in_changes_between_members_as_percent_of_their_mean_size": 51.7}, "HSE06-D3 against RPA+rSE": {"on_each_member's_sign": {"agree": 3, "disagree": 0}, "on_each_pair's_order": {"agree": 3, "disagree": 0}, "mean_difference": 0.0433, "mean_absolute_difference_as_percent_of_the_mean_size": 6.5, "mean_absolute_difference_in_changes_between_members_as_percent_of_their_mean_size": 27.2}, "ωB97M-V against RPA+rSE": {"on_each_member's_sign": {"agree": 3, "disagree": 0}, "on_each_pair's_order": {"agree": 3, "disagree": 0}, "mean_difference": 0.183, "mean_absolute_difference_as_percent_of_the_mean_size": 10.8, "mean_absolute_difference_in_changes_between_members_as_percent_of_their_mean_size": 37.1}}}]}